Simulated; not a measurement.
{"property": "energy of slip along a plane", "host": "GaN", "host_structure": "wurtzite", "slip": "slip by 1/3[-1 2 -1 0] on (1 0 -1 0)", "condition": "+3% of normal strain", "series": ["The slip by 1/3[-1 2 -1 0] on (1 0 -1 0) in wurtzite GaN, by normal strain"], "definition": "It's the generalised stacking-fault energy: the excess over the perfect crystal, for each unit of area, as the crystal above a plane slips on that below. Its highest value is the unstable fault energy, and isn't a dislocation's Peierls barrier. On the straight path the atoms and the cell relax only along the normal. Its second half mirrors its first. On the free path they also relax sideways, at right angles to the vector. No atom relaxes along the vector, and the plane keeps its smallest cell, so a lower route may exist. Where the plane has unlike gaps between its layers of atoms, the curve is for one of them, which the structure shows. The strain lies along the normal, with the plane's lattice held. Every functional's energy is at r²SCAN's constant normal stress, and counts the work done against that, which is most of the strain's effect, so their agreement on it says little.", "method": "r²SCAN, with plane waves and PAW, in a leaning periodic cell of 32 atoms with no vacuum, and one slip plane in its 23 Å. The learned potential PET-MAD mapped 121 shifts, up to 1.1 Å to either side of the straight path, in the unstrained neutral crystal. Its lowest route gave the free path's starts. The plane waves faded out smoothly about a cutoff of 510 eV, with Gaussian smearing of 0.05 eV, and energies are taken to zero width. It was relaxed on 9×5×1 (generalised) k-points, and its energy is on 14×9×1. The DFT code's search for lower electronic states ran on each final structure, and included magnetic ones. HSE06, PBEsol and LDA repeated the highest points as single points on r²SCAN's structures, at 480, 480 and 480 eV. The structures were scaled by 1.000 for PBEsol and 0.991 for LDA, which brings the pure host to that functional's own volume. HSE06 took the coarser mesh, and its energies add r²SCAN's change from that to the finer one. There is no spin–orbit coupling, and no vibration or temperature. Neighbours are listed out to 2.37 Å, or to 1.22 times the nearest one's distance if that is more.", "known_errors": "The energy of slip hasn't been checked against measurements. Cells half as long again moved six curves' tops by 0.3% on average. A search on a wider grid, with about four times the points, found no lower unbroken path for any of 20 curves drawn at random. The effect of strain or of carriers hasn't been checked against measurements.", "geometry_r2SCAN": {"vector_in_the_printed_cells_ang": [-3.184, 0.0, 0.0], "its_length_ang": 3.184, "gap_between_the_atomic_planes_ang": 1.864}, "straight_path": {"highest_energy_mJ_per_m2": {"r2SCAN": 2327, "HSE06": 2386, "PBEsol": 2178, "LDA": 2329}, "agreement": "The methods agree on the sign. They span 208, or 9% of their mean size.", "its_share_of_the_vector": 0.5, "steepest_slope_r2SCAN_GPa": 24.27, "curve_r2SCAN": {"share_of_the_vector": [0.083, 0.167, 0.25, 0.333, 0.417, 0.5], "energy_mJ_per_m2": [125, 491, 1052, 1684, 2164, 2327], "restoring_stress_GPa": [9.37, 17.94, 23.64, 22.48, 12.49, 0.0], "expansion_along_the_normal_ang": [0.0, 0.02, 0.05, 0.11, 0.2, 0.26], "gap_on_the_mesh_eV": [2.48, 2.41, 2.3, 2.16, 2.04, 1.99], "shortest_distance_across_the_plane_ang": ["N–Ga 1.99", "N–Ga 2.03", "Ga–N 2.11", "Ga–N 2.26", "Ga–N 2.48", "Ga–N 2.70"]}, "at_the_highest_point_r2SCAN": {"on_the_coarser_mesh_mJ_per_m2": 2327, "nearest_inequivalent_atoms": [{"element": "Ga", "height_ang": -3.93, "neighbours_ang": "2 N at 1.959, 1 N at 1.965, 1 N at 1.984", "bader_charge_e": 1.66}, {"element": "N", "height_ang": -3.89, "neighbours_ang": "3 Ga at 1.964, 1 Ga at 2.003", "bader_charge_e": -1.65}, {"element": "N", "height_ang": -2.05, "neighbours_ang": "2 Ga at 1.958, 1 Ga at 1.966, 1 Ga at 1.984", "bader_charge_e": -1.62}, {"element": "Ga", "height_ang": -1.99, "neighbours_ang": "1 N at 1.966, 2 N at 1.981, 1 N at 2.003", "bader_charge_e": 1.63}, {"element": "Ga", "height_ang": -1.1, "neighbours_ang": "2 N at 1.958, 1 N at 1.968", "bader_charge_e": 1.62}, {"element": "N", "height_ang": -0.99, "neighbours_ang": "1 Ga at 1.968, 2 Ga at 1.981", "bader_charge_e": -1.63}], "cell_ang": [[3.184, 0.0, 0.0], [0.0, 5.184, 0.0], [-1.592, 0.0, 22.979]], "atoms_ang": ["N 0.000 3.224 0.801", "Ga 0.000 0.005 0.814", "Ga 1.592 2.597 1.765", "N 1.592 0.632 1.779", "N 1.592 3.224 3.640", "Ga 1.592 0.005 3.655", "Ga 0.000 2.597 4.602", "N 0.000 0.632 4.621", "N 0.000 3.224 6.477", "Ga 0.000 0.005 6.502", "Ga 1.592 2.597 7.431", "N 1.592 0.632 7.465", "N 1.592 3.224 9.313", "Ga 1.592 0.005 9.367", "Ga 0.000 2.597 10.264", "N 0.000 0.632 10.365", "N 1.592 3.224 12.354", "Ga 1.592 0.005 12.455", "Ga 0.000 2.597 13.352", "N 0.000 0.632 13.406", "N 0.000 3.224 15.254", "Ga 0.000 0.005 15.288", "Ga 1.592 2.597 16.217", "N 1.592 0.632 16.242", "N 1.592 3.224 18.098", "Ga 1.592 0.005 18.117", "Ga 0.000 2.597 19.063", "N 0.000 0.632 19.079", "N 0.000 3.224 20.940", "Ga 0.000 0.005 20.954", "Ga 1.592 2.597 21.905", "N 1.592 0.632 21.918"]}}, "free_path": "Under this tension the crystal cleaved on it, so it gives no barrier.", "perfect_crystal_r2SCAN": {"space_group": "P6_3mc (186)", "unstrained_cell_to_which_the_indices_refer": {"a_ang": 3.184, "b_ang": 3.184, "c_ang": 5.184, "alpha": 90.0, "beta": 90.0, "gamma": 120.0}, "bulk_modulus_at_fixed_shape_and_sites_GPa": 197, "unstrained_gap_eV": 2.37, "stress_xx_yy_zz_GPa_tension_positive": [3.5, 2.6, 10.3], "atoms": [{"element": "N", "neighbours_ang": "3 Ga at 1.964, 1 Ga at 1.977", "bader_charge_e": -1.66}, {"element": "Ga", "neighbours_ang": "3 N at 1.964, 1 N at 1.977", "bader_charge_e": 1.66}]}, "run_times": ["r²SCAN relaxation of the perfect crystal, in the DFT code (4 atoms): 12 s on 8 vCPUs (AMD EPYC).", "a search of paths of slip on the learned potential PET-MAD (20 atoms): 25 s on 16 vCPUs (AMD EPYC).", "r²SCAN single points of the perfect crystal, in the DFT code (32 atoms): 44 s on 8 vCPUs (AMD EPYC).", "r²SCAN relaxations and single points along a slip, in the DFT code, 17 runs (32 atoms): 49 to 166 s each on 16 vCPUs (AMD EPYC).", "HSE06 single points on r²SCAN's structures, in the DFT code (32 atoms): 27 s on one H100.", "PBEsol search for the perfect crystal's volume, in the DFT code (4 atoms): 4 s on 8 vCPUs (AMD EPYC).", "PBEsol single points on r²SCAN's structures, in the DFT code (32 atoms): 74 s on 16 vCPUs (AMD EPYC).", "LDA search for the perfect crystal's volume, in the DFT code (4 atoms): 4 s on 8 vCPUs (AMD EPYC).", "LDA single points on r²SCAN's structures, in the DFT code (32 atoms): 90 s on 16 vCPUs (AMD EPYC)."]}